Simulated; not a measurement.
{"film": "amorphous In₂O₃ (in cells of 150 atoms)", "defect": "one H in an oxygen vacancy", "series": "Single H atoms in oxygen vacancies in amorphous In₂O₃ (in cells of 150 atoms), from site to site", "method": "Plane-wave PAW DFT in our DFT code, at the one k-point (¼, ¼, ¼) and at the film's own fixed lattice. r²SCAN found the structures, with the middle of a smooth cutoff at 330 eV in the searches and then at 540 eV. HSE06, DD-PBE0 and HISS are single points at those structures, at 510 eV. DD-PBE0 has 1/ε∞ = 0.238 of exact exchange, by the film's calculated ε∞, and HISS is a double range-separated hybrid. An even number of electrons was relaxed without spin, and then tested for a lower magnetic state in r²SCAN, but in the hybrids only at saddles with a narrow gap. \"HSE06, relaxed\" is no single point, but has each structure converged again in HSE06. At each charge DFT relaxed starting structures about the site, and for a full shell that stayed there a learned potential proposed more. The lowest form at the site was taken, which needn't be the lowest in the cell. Where hops were searched, it then settled, step by step, into any lower minimum that it reaches with its electrons kept, either over less than 0.2 eV or, if that minimum is no hop away, by a way no higher than its lowest hop. Values are for the settled form unless they say otherwise. Only forms with the H on metal were searched, and a hydroxyl beside trapped electrons may lie lower, as one did by 1.1 eV in r²SCAN in a cell of amorphous SnO₂. Further electrons count as the defect's if a metal within 4.2 Å of the H has a good share of them, so their trap may be a new bond beside it. Some starts at −1 moved metals, an O or the H by 1 to 3 Å to make room for one, and how fast such a form arises is unknown. The learned potential followed up only the first round of those starts, and only where that gave a new or lower form. A hop moves an O or H by over 1.5 Å to another site, or changes what an H is bonded to. It keeps any trapped electrons at every minimum and saddle on its way, and in r²SCAN has a barrier back of at least 0.15 eV. Its barrier is r²SCAN's highest saddle over the start, with no zero-point energy or correction for images. Where it has several, those within 0.1 eV of that one were tested too, and some lower ones, as where its prefactor is large. Its rate adds the waiting time over any of them that lengthens the wait by a quarter or more in some method. An untested one may still be the slowest. A rate is along that one way, and counts no time in any minimum but the start. A hop's end may fall further. A single hop may be undone, so these aren't the activation energies of diffusion. Climbing-image nudged elastic bands (NEBs) ran towards the likeliest neighbouring minima. A saddle was sought at each hump, and any that converged was relaxed down both sides, until saddles, or NEBs with no hump, joined the two ends, or a few rounds had run. The lowest hops found are given, with each sort of end in turn. Rates are from harmonic transition-state theory with quantum modes and no thermal expansion, times Skodje and Truhlar's tunnelling factor for a parabolic barrier. A prefactor is one saddle's rate divided by exp(−barrier/kT), so it includes the zero-point energy, which the barrier leaves out. Every method's rate has r²SCAN's prefactor, in which any other mode within 15 cm⁻¹ of zero counts as 15. The modes are the whole cell's, at the lower cutoff. Structures and charges are r²SCAN's. A metal counts as bonded to O and to H within 2.65 and 2.45 Å for In. A bond to O is broken or made if it passes that by 0.15 Å on both sides. Coordinates are in Å from the O, the vacant site, the H or the middle of two H.", "film's_making": "The film is modelled by 6 cubic and periodic cells of 150 atoms, with no surface and no hydrogen of their own. They're fully oxidised (In at +3), so no cation dopes them, and they have no carriers. A learned potential cooled each from a melt, at 30 K/ps from 1,900 to 700 K, at no pressure. 6 more of this film's cells were dropped for beginning to crystallise. r²SCAN relaxed the cells to zero pressure, though a cube keeps a shear stress, mostly of 1 to 2 GPa, and aged them: it put a vacancy (neutral, and +2) or a proton at each O, or a hydride beside each metal atom, relaxed, undid that and relaxed again, and kept forms that were over 0.04 eV lower with no O–O or metal–metal bond. A wider search can still find lower ones. A sputtered or ALD film isn't made so, and its structure may differ.", "known_errors": "A random sample of defects was repeated, across some tens of amorphous oxides of In or Sn with various other cations. At the same structures, 55 r²SCAN barriers differed in VASP by 0.04 eV (root mean square; 5% of their mean). Against the RPA at the same structures, 227 barriers differed by 14% of their mean in r²SCAN, 8% in HSE06, 7% in DD-PBE0 and 18% in HISS (root mean squares). On average r²SCAN's were 7% lower, and HISS's 7% higher. The following tests are of the same methods in amorphous In–Ga–Zn oxides, and not in this film. At 34 sites r²SCAN's search was repeated with twice the effort and another seed. Of their 50 lowest barriers, 37 stayed within 0.05 eV. The rest moved by a median of 24%, and three several-fold, mostly as the defect began in another form. At the full cutoff and with opposite finite differences, 12 hops' r²SCAN prefactors moved by 0.08 of a decade (root mean square; 20%), but the harmonic approximation itself wasn't tested. Converged again in cells eight times as large, in r²SCAN at the lower cutoff, 61 barriers moved by 0.10 eV (root mean square; 12% of their mean), and most where the defect rearranges the film widely. Nine more had saddles whose filled level lay over r²SCAN's conduction edge or within 0.3 eV of it, and at least four of those ionised. Even with their electrons kept at the defect, the nine fell by 25% on average (17% in HSE06 at those structures), and two by over 75%.", "lab_check": "Nothing that this method gives for defects in this film has been checked against measurements. Against six measured amorphous oxides with Sn or Mg, HSE06's gaps were on average 31% too narrow, and HISS's and DD-PBE0's 12 and 15% off (root mean squares). What follows is of the same method in oxides of In, Ga and Zn alone. We found no measured barrier or rate that is known to be this defect's, so these values are unchecked. Models of films' anneals and transistors' drift that were built on like calculations have missed their tests against measurements.", "cell": {"atoms": "In60 O90", "side_Å": 12.58, "film's_density_g/cm³": 7.01}, "site": "cell 4, site 82 (In4), an O that was chosen at random, apart from its cell's others, but its defect then led to a lower form of the cell, in which it needn't be a typical one", "charges": [{"charge": "+1", "start": {"vacant_O_site_in_the_perfect_film": {"its_metals_(and_how_many_O_each_has)": "In at 2.15 Å (6 O), In at 2.18 Å (6 O), In at 2.20 Å (6 O), In at 2.23 Å (6 O)", "Bader_charge_e": -1.28, "electron's_potential_energy_over_the_mean_at_O_eV": -0.02}, "hydrogen_is": "H on metal", "hydrogen": [{"nearest_O_Å": 2.463, "its_metals": "In at 1.95 Å (5 O), In at 1.99 Å (5 O)", "Bader_charge_e": -0.49}]}, "search": "36 relaxations at neighbouring places, 9 NEBs and 10 saddles", "ionising": "It can give electrons to the conduction band, as it becomes a hydroxyl. In r²SCAN the lowest such way found has its top 0.74 eV over the start. That is only an upper bound, and has no rate, since the band lies well over its true edge at this k-point. That way is lower than any hop that was found at this charge, so in r²SCAN it would probably ionise first.", "hops": [{"hop": "H moves among the metals", "saddles_on_the_way": 3, "H_moves_Å": [3.0], "film's_change": {"furthest_move": "O by 2.19 Å", "move_over_0.5_Å": "1 O", "bonds_broken": "2 In–O", "bonds_made": "2 In–O"}, "saddle": {"its_unstable_mode_moves_most": "H", "hydrogen": [{"nearest_O_Å": 2.301, "its_metals": "In at 1.74 Å (4 O), In at 2.15 Å (5 O)", "Bader_charge_e": -0.4}], "atoms_within_3.5_Å_of_the_moving_H_xyz": "H 0.00 0.00 0.00; In 1.13 -1.32 0.05; In -1.17 1.37 -1.17; O -0.40 2.15 0.71; O -2.23 -0.44 -0.35; O 2.32 0.23 1.15; In -1.97 0.65 1.67; O -0.34 -2.66 -0.80; O 1.92 -1.00 -1.90; In 1.67 2.19 0.85; O -0.21 0.75 -2.86; O -0.29 0.00 3.15; In -2.33 -2.49 0.30", "imaginary_wavenumber_cm⁻¹": 152}, "end": {"hydrogen_is": "H on metal", "hydrogen": [{"nearest_O_Å": 2.672, "its_metals": "In at 1.84 Å (5 O), In at 1.93 Å (5 O)", "Bader_charge_e": -0.49}]}, "end_over_the_start_eV": {"r²SCAN": -0.51, "HSE06": -0.45, "DD-PBE0": -0.46, "HISS": -0.43, "HSE06, relaxed": -0.43}, "barrier_eV": {"r²SCAN": 1.44, "HSE06": 1.53, "DD-PBE0": 1.52, "HISS": 1.7, "HSE06, relaxed": 1.54}, "barrier's_range_across_methods": {"eV": 0.25, "percent_of_their_mean": 16}, "zero-point_change_eV": -0.04, "rates": {"100 °C": {"prefactor_THz": 170.0, "log10_of_the_rate_per_second": {"r²SCAN": -5.3, "HSE06": -6.5, "DD-PBE0": -6.3, "HISS": -8.7, "HSE06, relaxed": -6.6}, "range_in_decades": 3.4, "H's_rate_over_D's": 1.1}, "250 °C": {"prefactor_THz": 180.0, "log10_of_the_rate_per_second": {"r²SCAN": 0.3, "HSE06": -0.5, "DD-PBE0": -0.4, "HISS": -2.1, "HSE06, relaxed": -0.6}, "range_in_decades": 2.4, "H's_rate_over_D's": 1.1}, "400 °C": {"prefactor_THz": 190.0, "log10_of_the_rate_per_second": {"r²SCAN": 3.5, "HSE06": 2.8, "DD-PBE0": 2.9, "HISS": 1.5, "HSE06, relaxed": 2.7}, "range_in_decades": 1.9, "H's_rate_over_D's": 1.1}}}], "notes": ["The search also has a saddle that r²SCAN converged from a structure to which HSE06 had carried a higher one."]}], "note_on_the_runs": "A run of rough relaxations has up to four, with the time of all and the steps of the longest.", "run_times": ["rough r²SCAN relaxations of a search, in our DFT code, 35 runs (150 atoms): 450 to 860 s each on 4 vCPUs (AMD EPYC, Intel Xeon).", "rough r²SCAN bands, with their saddles and descents, in our DFT code, 42 runs (150 atoms): 91 to 3,115 s each on 4 vCPUs (AMD EPYC, Intel Xeon).", "r²SCAN saddle search and single point, in our DFT code, 3 runs (150 atoms): 154 to 223 s each on 8 vCPUs (AMD EPYC).", "HSE06 saddle search and single point, in our DFT code, 2 runs (150 atoms): 25 to 88 s each on one H100.", "a rough r²SCAN saddle and its descents, in our DFT code (150 atoms): 822 s on 4 vCPUs (Intel Xeon).", "single points in HSE06, DD-PBE0, HISS, with the search for lower states, in our DFT code, 2 runs (150 atoms): 36 to 41 s each on one H100.", "r²SCAN relaxation and single point, in our DFT code (150 atoms): 188 s on 8 vCPUs (AMD EPYC).", "HSE06 relaxation and single point, in our DFT code (150 atoms): 20 s on one H100.", "the whole cell's rough r²SCAN force constants, by finite differences, in our DFT code, 2 runs (150 atoms): 138 to 153 s each on one H100."]}